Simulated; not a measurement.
{"material": "Pm-3m LaMg(111) on R-3 ZnSnF₆(01-12)", "family": "metals on semiconductors and insulators", "design": {"substrate": "ZnSnF6", "film": "LaMg", "fit": 1}, "method": "One abrupt interface between two stoichiometric slabs in vacuum, at 0 K, with the film strained to the substrate. Indices are on the axes of each space group's standard setting. Each crystal was relaxed beforehand in r²SCAN+rVV10 in VASP. The learned potential PET-MAD ranked its faces and endings, and with D3 chose the arrangement, and but for magnetic metals and some other magnets set the film's thinning and inner displacements and each slab's far face, which DFT holds as they are. r²SCAN+rVV10 in our DFT code (PAW, 480 eV, dipole correction) relaxed up to 6 Å on each side of the interface, and the same atoms of each slab alone, for up to three pairs of endings. The values are those of the pair with the highest work of separation less the cost of its two cuts, which is the potential's less what the bare slabs gain in DFT. Band edges are those of the unstrained bulk crystals in HSE06, plus any spin–orbit shift from r²SCAN in VASP, lined up by the atoms' potentials in each slab's middle, and followed to the interface along any field there.", "check_against_measurements": {"summary": "The barriers were compared with published measurements on 249 pairs, whatever face was measured and with a pair's two barriers related by its measured gap, and were 0.45 eV off for electrons and 0.53 for holes (root mean square), with the largest misses on wide gaps. Their differences between two substrates under one metal beat predicting none, though for electrons only narrowly without the gaps of over 5 eV, but those between two metals on one substrate didn't: they were 0.44 eV off against 0.38, though 70% of those measured at 0.2 eV or more had the right sign. The works were compared with those of 62 pairs, mostly from liquid drops on ceramics or glass and then raised by 28% (the median by which the solid metals' calculated surface energies exceed their liquids' measured surface tensions), and were 0.76 J/m² too high on average, most of all on nitrides, SiC and diamond, and their differences were worse than predicting none (1.04 against 0.54 J/m²). The dipole is unchecked. Where two metals' barriers were calculated to differ by 0.65 eV or more, the measured difference was typically a third of that, so a ranking of metals is the calculation's, and may not hold in real contacts. The 25 electron barriers that were calculated at 0.6 eV or less, with 1.5 eV or more for holes, were 0.5 eV too low on average. About a fifth of the library was added after this comparison: most of its magnets, ordered alloys and semimetals, every crystal of over 24 atoms, and those with Pr, Nd or a noble gas. Eleven electron barriers with those metals, seven of them Cr's, were then 0.77 eV off, or 0.43 without Cr on BN, which was 2.2 eV too low. Three more were stopped unfinished.", "properties": {"electron barrier": {"bar": "missed, with an error in a change of substrate of 0.63 eV, against a bar of 0.40 and 1.31 for predicting no change", "least_change_taken_as_resolved": "0.65 eV"}, "hole barrier": {"bar": "missed, with an error in a change of substrate of 0.80 eV, against a bar of 0.40 and 1.71 for predicting no change", "least_change_taken_as_resolved": "0.8 eV"}}, "failed": {"a barrier's change between two metals on one substrate": "an error of 0.44 eV, against a bar of 0.40 and 0.38 for predicting no change", "work of separation": "an error in a change of 1.04 J/m², against a bar of 0.45 and 0.54 for predicting no change"}}, "known_limit": "Against measurements of liquid metals on crystals with a gap, this method's works of separation did worse than predicting no change. They are those of ideal, clean faces, and can be many times the measured ones, above all on diamond, SiC and nitrides. Our DFT code often warns that a k-mesh, which is shifted off Γ, lacks the crystal's symmetry. For 107 bulk crystals with that warning, the HSE06 gaps were within 0.1 eV of VASP's. Its effect on the slabs is untested.", "warnings": ["Nothing tests how far the two crystals would react in time, or whether this interface could be grown. Other faces, endings or oxygen contents can give very different values."], "caution": "Some of these results are doubtful; see the notes after them.", "substrate": {"formula": "ZnSnF6", "space_group": "R-3", "lattice_lengths_A": [5.0, 5.0, 13.991], "face": "(01-12)", "cells_in_the_ending": 1, "outer_planes_before_relaxing": "F, F₂ at 1.3 Å, ZnSn at 1.8 Å, F₂ at 2.4 Å (the cut goes through a plane of F₂, and leaves it partly filled, with F)", "on_the_relaxed_bare_face": "each element's outermost atom lies at a depth of 0.0 Å for F, 1.7 Å for Sn and 2.0 Å for Zn", "hse06_gap_eV": 6.33, "r2scan_rvv10_gap_without_spin_orbit_coupling_eV": 4.55, "spin_orbit_coupling_included": true, "bare_ionisation_energy_eV": 11.96, "bare_electron_affinity_eV": 5.64}, "film": {"formula": "LaMg", "space_group": "Pm-3m", "lattice_lengths_A": [3.963, 3.963, 3.963], "face": "(111)", "cells_in_the_ending": 1, "outer_planes_before_relaxing": "Mg, La at 1.1 Å, Mg at 2.3 Å", "on_the_relaxed_bare_face": "each element's outermost atom lies at a depth of 0.0 Å for Mg and 1.0 Å for La", "note": "The lattice lengths are the unstrained crystal's, and the bare levels the strained film's.", "bare_work_function_eV": 3.39}, "fit": "2 cells of LaMg(111) on 2 of ZnSnF₆(01-12), with [10-1] along [01-1-1], in 54.8 Å² and 104 atoms; the film is strained by +3.0% and −2.1% in the plane and −0.2% along its normal", "values": {"electron_barrier_eV": -0.03, "hole_barrier_eV": 6.35, "work_of_separation_J_per_m2": 3.44, "shortest_distance_across_A": 1.95, "interface_dipole_eV": -2.22}, "standard_errors": {"work_of_separation_J_per_m2": 0.04, "electron_barrier_eV": 0.21, "hole_barrier_eV": 0.21, "interface_dipole_eV": 0.53}, "definitions": {"electron_barrier_eV": "The substrate's conduction edge less the Fermi level.", "hole_barrier_eV": "The Fermi level less the substrate's valence edge.", "work_of_separation_J_per_m2": "The energy to part the interface into two relaxed slabs, with the film still strained.", "shortest_distance_across_A": "The shortest distance between an atom of the substrate and one of the film.", "interface_dipole_eV": "How far joining raises the film's levels against the substrate's, from where a common vacuum level puts them.", "standard_errors": "Rough allowances for tied endings, a field in a slab, charge in r²SCAN's bands or a semimetal's gap on the k-mesh. They aren't statistical, and leave out the method's own error."}, "search": ["the learned potential PET-MAD, with D3's dispersion, relaxed 32 placings of 2 pairs of endings, and has a work of separation of 3.79 J/m² for this one", "ZnSnF₆ ends, before relaxing and in one cell of its face, in F, F₂ at 1.3 Å, ZnSn at 1.8 Å, F₂ at 2.4 Å (the cut goes through a plane of F₂, and leaves it partly filled, with F)", "LaMg ends, before relaxing and in one cell of its face, in Mg, La at 1.1 Å, Mg at 2.3 Å"], "other_endings": ["in the same DFT with LaMg ending in La, Mg at 1.1 Å, La at 2.3 Å, which ranks 0.07 J/m² behind: electron barrier 0.10 eV, hole barrier 6.22 eV, dipole −3.20 eV and work of separation 3.36 J/m², with a bare work function of 2.54 eV for LaMg and Mg–F nearest across (its joined cell's furthest atom, of F, moved 2.75 Å; less sure, for charge in r²SCAN's own bands, a rearranged joined cell and the start of a reaction or of mixing)", "another pair of endings ties with the first, in this ranking or in the potential's alone, so its values could have come first"], "bonding": "shortest distance across 1.95 Å (Mg–F, the film's atom first); contacts within 1.17 times their covalent radii and 0.7 Å of both atoms' shortest: Mg–F 14.6 per nm² at 1.95–2.08 Å, La–F 12.8 per nm² at 2.36–2.78 Å", "structure": {"cell_A": [[0.0, 5.485, 0.0], [-10.0, 0.0, 0.0], [0.0, 0.0, 44.8]], "symbols": "F F F Zn Sn F F F F F F Zn Sn F F F F F F Zn Sn F F F F F F Zn Sn F F F F F F Zn Sn F F F F F F Zn Sn F F F F F F Zn Sn F F F F F F Zn Sn F F F F F F Zn Sn F F F F F F Zn Sn F F F La Mg La Mg La Mg La Mg La Mg La Mg La Mg La Mg La Mg La Mg La Mg La Mg", "substrate_atoms": 80, "positions_from_the_learned_potential_A": [[-1.79, 4.76, 6.81], [-3.51, 2.9, 8.06], [-4.15, 0.16, 8.12], [-9.99, 1.8, 8.75], [-2.52, 4.57, 8.55], [-0.96, 3.46, 9.13], [-1.63, 0.79, 9.15], [-3.17, 4.37, 10.43], [-4.21, 1.62, 10.57], [-0.87, 5.19, 11.8], [-1.59, 2.42, 11.81], [-2.5, 4.13, 12.36], [-0.0, 1.39, 12.36], [-3.39, 0.37, 12.9], [-4.13, 3.08, 12.9], [-0.74, 1.16, 14.18], [-1.76, 3.89, 14.22], [-3.37, 1.98, 15.49], [-4.11, 4.69, 15.5], [-0.0, 0.93, 16.04], [-2.5, 3.67, 16.04], [-0.89, 2.65, 16.58], [-1.63, 5.36, 16.59], [-3.24, 3.44, 17.86], [-4.26, 0.69, 17.9], [-0.87, 4.26, 19.17], [-1.61, 1.48, 19.18], [-2.52, 3.21, 19.67], [-0.01, 0.46, 19.65], [-3.43, 4.9, 20.3], [-4.12, 2.13, 20.22], [-0.58, 0.32, 21.61], [-1.9, 3.1, 21.66], [-3.0, 0.22, 22.8], [-4.5, 2.73, 22.58], [-5.7, 4.21, 22.83], [-2.9, 2.11, 23.67], [-1.97, 5.03, 25.02], [-4.81, 4.05, 24.71], [-4.63, 1.26, 24.8], [-6.79, 4.76, 6.81], [-8.51, 2.9, 8.06], [-9.15, 0.16, 8.12], [-4.99, 1.8, 8.75], [-7.52, 4.57, 8.55], [-5.96, 3.46, 9.13], [-6.63, 0.79, 9.15], [-8.17, 4.37, 10.43], [-9.21, 1.62, 10.57], [-5.87, 5.19, 11.8], [-6.59, 2.42, 11.81], [-7.5, 4.13, 12.36], [-5.0, 1.39, 12.36], [-8.39, 0.37, 12.9], [-9.13, 3.08, 12.9], [-5.74, 1.16, 14.18], [-6.76, 3.89, 14.22], [-8.37, 1.98, 15.49], [-9.11, 4.69, 15.5], [-5.0, 0.93, 16.04], [-7.5, 3.67, 16.04], [-5.89, 2.65, 16.58], [-6.63, 5.36, 16.59], [-8.24, 3.44, 17.86], [-9.26, 0.69, 17.9], [-5.87, 4.26, 19.17], [-6.61, 1.48, 19.18], [-7.49, 3.23, 19.65], [-4.99, 0.46, 19.67], [-8.41, 4.95, 20.32], [-9.11, 2.14, 20.31], [-5.75, 0.24, 21.56], [-6.98, 3.1, 21.71], [-9.47, 0.39, 24.66], [-9.73, 3.54, 23.44], [-1.38, 4.54, 22.92], [-8.21, 1.49, 22.76], [-7.17, 5.08, 23.83], [-7.39, 2.56, 24.63], [-9.72, 3.1, 26.26], [-7.91, 0.38, 37.99], [-1.18, 0.39, 36.91], [-9.41, 3.14, 35.92], [-7.7, 0.4, 34.75], [-0.97, 0.4, 33.55], [-9.23, 3.15, 32.46], [-7.56, 0.4, 31.32], [-0.81, 0.39, 30.06], [-9.18, 3.15, 28.9], [-7.3, 0.11, 28.0], [-0.69, 0.88, 26.62], [-8.58, 4.13, 24.94], [-2.91, 3.12, 37.99], [-6.18, 3.13, 36.91], [-4.41, 0.39, 35.92], [-2.7, 3.14, 34.75], [-5.97, 3.14, 33.55], [-4.23, 0.4, 32.46], [-2.56, 3.15, 31.32], [-5.9, 3.14, 30.0], [-4.12, 0.38, 29.21], [-2.74, 3.2, 28.04], [-5.73, 2.66, 26.55], [-3.81, 5.28, 25.87]], "relaxed_positions_A": [[-1.79, 4.76, 6.81], [-3.51, 2.9, 8.06], [-4.15, 0.16, 8.12], [-9.99, 1.8, 8.75], [-2.52, 4.57, 8.55], [-0.96, 3.46, 9.13], [-1.63, 0.79, 9.15], [-3.17, 4.37, 10.43], [-4.21, 1.62, 10.57], [-0.87, 5.19, 11.8], [-1.59, 2.42, 11.81], [-2.5, 4.13, 12.36], [0.0, 1.39, 12.36], [-3.39, 0.37, 12.9], [-4.13, 3.08, 12.9], [-0.74, 1.16, 14.18], [-1.76, 3.89, 14.22], [-3.37, 1.98, 15.49], [-4.11, 4.69, 15.5], [0.0, 0.93, 16.04], [-2.5, 3.67, 16.04], [-0.89, 2.65, 16.58], [-1.63, 5.36, 16.59], [-3.24, 3.44, 17.86], [-4.26, 0.69, 17.9], [-0.87, 4.26, 19.17], [-1.61, 1.48, 19.18], [-2.49, 3.2, 19.73], [-0.0, 0.46, 19.7], [-3.41, 4.9, 20.28], [-4.11, 2.15, 20.2], [-0.55, 0.31, 21.68], [-1.85, 3.12, 21.7], [-3.02, 0.24, 22.78], [-4.47, 2.8, 22.56], [-5.71, 4.24, 22.87], [-2.92, 2.1, 23.68], [-2.01, 4.98, 24.97], [-4.81, 4.02, 24.72], [-4.67, 1.21, 24.71], [-6.79, 4.76, 6.81], [-8.51, 2.9, 8.06], [-9.15, 0.16, 8.12], [-4.99, 1.8, 8.75], [-7.52, 4.57, 8.55], [-5.96, 3.46, 9.13], [-6.63, 0.79, 9.15], [-8.17, 4.37, 10.43], [-9.21, 1.62, 10.57], [-5.87, 5.19, 11.8], [-6.59, 2.42, 11.81], [-7.5, 4.13, 12.36], [-5.0, 1.39, 12.36], [-8.39, 0.37, 12.9], [-9.13, 3.08, 12.9], [-5.74, 1.16, 14.18], [-6.76, 3.89, 14.22], [-8.37, 1.98, 15.49], [-9.11, 4.69, 15.5], [-5.0, 0.93, 16.04], [-7.5, 3.67, 16.04], [-5.89, 2.65, 16.58], [-6.63, 5.36, 16.59], [-8.24, 3.44, 17.86], [-9.26, 0.69, 17.9], [-5.87, 4.26, 19.17], [-6.61, 1.48, 19.18], [-7.48, 3.23, 19.69], [-4.98, 0.46, 19.7], [-8.38, 4.95, 20.33], [-9.1, 2.17, 20.34], [-5.73, 0.25, 21.59], [-6.98, 3.11, 21.75], [-9.58, 0.33, 24.56], [-9.65, 3.43, 23.47], [-1.34, 4.53, 22.98], [-8.23, 1.54, 22.8], [-7.2, 5.05, 23.86], [-7.4, 2.53, 24.65], [-9.83, 3.03, 26.25], [-7.87, 0.39, 38.0], [-1.15, 0.4, 36.92], [-9.38, 3.15, 35.93], [-7.67, 0.41, 34.76], [-0.94, 0.41, 33.56], [-9.2, 3.16, 32.47], [-7.53, 0.41, 31.33], [-0.8, 0.39, 30.1], [-9.18, 3.14, 28.95], [-7.32, 0.05, 27.95], [-0.69, 0.8, 26.59], [-8.57, 4.12, 25.01], [-2.87, 3.13, 38.0], [-6.15, 3.14, 36.92], [-4.38, 0.4, 35.93], [-2.67, 3.15, 34.76], [-5.94, 3.15, 33.56], [-4.2, 0.41, 32.47], [-2.53, 3.16, 31.33], [-5.87, 3.18, 30.06], [-4.09, 0.43, 29.17], [-2.68, 3.25, 28.01], [-5.73, 2.64, 26.54], [-3.84, 5.29, 25.84]], "largest_force_eV_per_A": 0.072}, "notes_on_the_results": {"warnings": ["ZnSnF₆'s bare levels, and so the dipole, are those of its partly filled plane, and may be far from a real surface's. So may the line-up, where the crystals hardly bond.", "The Fermi level has reached r²SCAN's own conduction band, whose carriers hold it back, so the barriers are less sure. The edges are read just behind the relaxed atoms.", "A negative barrier's size isn't reliable, since the edges were corrected after the charge had settled, and the k-mesh misses the band's extremum. It means that there is little or no barrier, and that the other is about the gap.", "The joined cell has rearranged, moving an atom of F in ZnSnF₆ by 3.3 Å and an atom of Mg in LaMg by 1.3 Å, and another search could end elsewhere.", "The crystals have begun to react or mix, and the values include that. These atoms have lost at least half of their shortest bonds to their own crystal, and are bonded to the other: 3 F of ZnSnF₆ (from Sn to Mg) and 2 F of ZnSnF₆ (from Zn to Mg)."]}, "run_times": ["structure search with the learned potential PET-MAD and D3 (104 atoms): 343 s on 16 vCPUs (AMD EPYC).", "r²SCAN+rVV10 potentials and edges of a bulk crystal in our DFT code (8 atoms): 4 s on 16 vCPUs (AMD EPYC).", "HSE06 band edges of a bulk crystal in our DFT code (8 atoms): 13 s on 16 vCPUs (AMD EPYC).", "r²SCAN+rVV10 relaxation of a slab in our DFT code, 5 runs (24 to 104 atoms): 38 to 346 s each on 16 vCPUs (AMD EPYC, Intel Xeon).", "r²SCAN+rVV10 single point of a slab in our DFT code, 5 runs (24 to 104 atoms): 25 to 187 s each on 16 vCPUs (AMD EPYC, Intel Xeon)."]}